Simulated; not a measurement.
{"formula": "TiCrC", "space_group": "P-62m", "property": "plasma frequency and Fermi velocity", "method": {"name": "r²SCAN", "program": "The DFT code and BoltzTraP2 26.3.1", "known_error": "In our tests on 28 metals, its plasma frequencies missed the measured ones by 13% in the median and were mostly too high, most of all in the magnets Fe and FeSn, at 1.7 and 2.6 times the measured."}, "notes": ["BoltzTraP2 interpolated the bands from 192 irreducible k-points. The sums over the Fermi surface are at 300 K, without spin–orbit coupling. The plasma frequency is Drude's, unscreened. All electrons are taken to have one mean free path λ, which isn't calculated. Correlations that make electrons heavier are left out.", "These are the figures of the magnetic order that is given, and can change much with that order.", "The remaining notes are on the crystal's structure and ground state.", "r²SCAN can give a metal moments that are too large, or that the real one lacks, and can choose the wrong order."], "structure": {"cell": {"a": 5.886, "c": 3.047}, "sites": [["Ti", "3f", 0.4095, 0, 0], ["Cr", "3g", 0.7516, 0, 0.5], ["C", "1a", 0, 0, 0], ["C", "2d", "1/3", "2/3", 0.5]], "relaxed_in": "r²SCAN", "starting_structure": "a guess, made by putting other elements into a known structure and scaling its cell"}, "values": {"plasma_frequency_eV": 2.07, "rms_fermi_velocity_1e5_m_per_s": 2.82, "resistivity_times_mean_free_path_1e-16_ohm_m2": 34.6, "lowest_plasma_frequency_eV": 2.04, "highest_plasma_frequency_eV": 2.14, "resistivity_times_mean_free_path_along_best_axis_1e-16_ohm_m2": 33.2, "resistivity_times_mean_free_path_along_worst_axis_1e-16_ohm_m2": 35.3, "spin_polarisation_of_current_percent": -46}, "ground_state": {"method": "r²SCAN", "program": "dft", "energy_above_hull_meV_per_atom": 300, "magnetic_order": "ferromagnetic"}, "notes_on_the_results": {"notes": ["The plasma frequency is 2.04 eV in the ab plane and 2.14 along c, with a root mean square of 2.07.", "The resistivity times λ is 35.3 × 10⁻¹⁶ Ω m² in the ab plane and 33.2 along c, with a harmonic mean of 34.6.", "The mean plasma frequency is 1.08 eV for the majority spin and 1.77 eV for the minority spin, which add in squares. In these sums the two spins have 0.06 and 0.15 states per eV and atom, with root-mean-square velocities of 2.65 and 2.89 × 10⁵ m/s. With one relaxation time, the current's spin polarisation is 46%, in favour of the minority spin."]}, "run_times": {"this_property": ["r²SCAN single point with band energies, 3 runs (9 atoms, 1,296 k-points, spin-polarised): from 14 s (bands at 80 k-points) to 21 s (bands at 320 k-points) on 16 vCPUs (AMD EPYC), summing to 52 s.", "BoltzTraP2, band interpolation and Boltzmann transport, 2 runs (9 atoms, 11 bands): 6 s (80 irreducible k-points) and 6 s (192 irreducible k-points) on 4 vCPUs (Intel Xeon).", "Together these used 15 vCPU-minutes."]}}